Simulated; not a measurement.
{"film": "amorphous Ga–Zn oxide (Ga:Zn = 2:1)", "defect": "an oxygen vacancy", "series": "Oxygen vacancies in amorphous Ga–Zn oxide (Ga:Zn = 2:1), from site to site", "method": "Plane-wave PAW DFT in our DFT code, at the one k-point (¼, ¼, ¼) and at the film's own fixed lattice. r²SCAN found the structures, with the middle of a smooth cutoff at 330 eV in the searches and then at 540 eV. HSE06, DD-PBE0 and HISS are single points at those structures, at 510 eV. DD-PBE0 has 1/ε∞ = 0.313 of exact exchange, by the film's calculated ε∞, and HISS is a double range-separated hybrid. An even number of electrons was relaxed without spin, and then tested for a lower magnetic state in r²SCAN, but in the hybrids only at saddles with a narrow gap. \"HSE06, relaxed\" is no single point, but has each structure converged again in HSE06. At each charge DFT relaxed starting structures about the site, and for a full shell that stayed there a learned potential proposed more. The lowest form at the site was taken, which needn't be the lowest in the cell. Where hops were searched, it then settled, step by step, into any lower minimum that it reaches with its electrons kept, either over less than 0.2 eV or, if that minimum is no hop away, by a way no higher than its lowest hop. Values are for the settled form unless they say otherwise. A vacancy lies at that O site of the perfect film which is left over when all O are matched to those by the least movement, so it can move while trapped electrons stay on some of the same metals. An ionised one often settles at another site, and its main level then includes that move. Annealing, which wasn't done, would let an ionised one find lower sites and the glass close up further about it, and so raise its levels. A hop moves an O or H by over 1.5 Å to another site, or changes what an H is bonded to. It keeps any trapped electrons at every minimum and saddle on its way, and in r²SCAN has a barrier back of at least 0.15 eV. Its barrier is r²SCAN's highest saddle over the start, with no zero-point energy or correction for images. Where it has several, those within 0.1 eV of that one were tested too, and some lower ones, as where its prefactor is large. Its rate adds the waiting time over any of them that lengthens the wait by a quarter or more in some method. An untested one may still be the slowest. A rate is along that one way, and counts no time in any minimum but the start. A hop's end may fall further. A single hop may be undone, so these aren't the activation energies of diffusion. Climbing-image nudged elastic bands (NEBs) ran towards the likeliest neighbouring minima. A saddle was sought at each hump, and any that converged was relaxed down both sides, until saddles, or NEBs with no hump, joined the two ends, or a few rounds had run. The lowest hops found are given, with each sort of end in turn. Rates are from harmonic transition-state theory with quantum modes and no thermal expansion, times Skodje and Truhlar's tunnelling factor for a parabolic barrier. A prefactor is one saddle's rate divided by exp(−barrier/kT), so it includes the zero-point energy, which the barrier leaves out. Every method's rate has r²SCAN's prefactor, in which any other mode within 15 cm⁻¹ of zero counts as 15. The modes are the whole cell's, at the lower cutoff. Structures and charges are r²SCAN's. In, Ga and Zn count as bonded to O within 2.65, 2.35 and 2.5 Å, and to H within 2.45, 2.2 and 2.25. A bond to O is broken or made if it passes that by 0.15 Å on both sides. Coordinates are in Å from the O, the vacant site, the H or the middle of two H.", "film's_making": "The film is modelled by 8 cubic, periodic and stoichiometric cells of 168 atoms, with no surface and no hydrogen of their own. A learned potential cooled each from a melt, at 10 K/ps from 1,900 to 700 K, at no pressure. r²SCAN relaxed the cells to zero pressure, though a cube keeps a shear stress of about 1 GPa, and aged them: it put a vacancy (neutral, and +2) or a proton at each O, or a hydride beside each metal atom, relaxed, undid that and relaxed again, and kept any form that was over 0.04 eV lower with no O–O or metal–metal bond. A wider search can still find lower ones. A sputtered or ALD film isn't made so, and its structure may differ.", "known_errors": "At 34 sites r²SCAN's search was repeated with twice the effort and another seed. Of their 50 lowest barriers, 37 stayed within 0.05 eV. The rest moved by a median of 24%, and three several-fold, mostly as the defect began in another form. At the full cutoff and with opposite finite differences, 12 hops' r²SCAN prefactors moved by 0.08 of a decade (root mean square; 20%), but the harmonic approximation itself wasn't tested. Converged again in cells eight times as large, in r²SCAN at the lower cutoff, 61 barriers moved by 0.10 eV (root mean square; 12% of their mean), and most where the defect rearranges the film widely. Nine more had saddles whose filled level lay over r²SCAN's conduction edge or within 0.3 eV of it, and at least four of those ionised. Even with their electrons kept at the defect, the nine fell by 25% on average (17% in HSE06 at those structures), and two by over 75%. At the same structures, 31 r²SCAN barriers differed in VASP by 0.05 eV (root mean square; 6%). Against the RPA at the same structures, 36 barriers of defects with H were on average 12% lower in r²SCAN, and 7 to 8% in HSE06 and DD-PBE0, while HISS's scattered by 12%. For 24 of bare vacancies, the root mean square difference was 5% in HSE06 and DD-PBE0, 10% in r²SCAN and 14% in HISS. ", "lab_check": "We found no measured barrier or rate that is known to be this defect's, so these values are unchecked. Models of films' anneals and transistors' drift that were built on like calculations have missed their tests against measurements.", "cell": {"atoms": "Ga48 Zn24 O96", "side_Å": 12.77, "film's_density_g/cm³": 5.08}, "site": "cell 2, site 87 (GaZn2), an O that was chosen at random, apart from its cell's others", "charges": [{"charge": "+2", "start": {"vacant_O_site_in_the_perfect_film": {"its_metals_(and_how_many_O_each_has)": "Ga at 1.90 Å (5 O), Zn at 1.90 Å (4 O), Zn at 1.95 Å (4 O)", "Bader_charge_e": -1.3, "electron's_potential_energy_over_the_mean_at_O_eV": 0.6}}, "search": "11 relaxations at neighbouring places, 17 NEBs and 19 saddles", "hops": [{"hop": "the vacancy moves", "saddles_on_the_way": 1, "film's_change": {"furthest_move": "O by 1.90 Å", "move_over_0.5_Å": "4 O and 2 Zn", "bonds_broken": "2 Ga–O and 2 Zn–O", "bonds_made": "3 Zn–O"}, "saddle": {"its_unstable_mode_moves_most": "O", "moving_O's_metals": "Zn at 1.78 Å (3 O), Ga at 1.81 Å (4 O), Ga at 2.35 Å (5 O)", "atoms_within_3.5_Å_of_the_moving_O_xyz": "O 0.00 0.00 0.00; Zn 0.28 -1.21 1.28; Ga 0.27 1.72 0.53; Ga -2.26 0.64 -0.06; O -1.23 2.13 -0.56; O -2.50 -0.87 -0.98; O -0.04 1.73 2.37; O -0.11 0.58 -3.17; O 2.00 -0.88 2.43; Ga -0.91 2.02 -2.41; O 1.51 2.92 0.03; O -2.80 0.22 1.74; Zn 1.66 0.14 -2.91; O -0.07 -2.69 2.22", "imaginary_wavenumber_cm⁻¹": 102}, "end": {"metals_about_the_emptied_site": "Ga3Zn"}, "end_over_the_start_eV": {"r²SCAN": -0.75, "HSE06": -0.74, "DD-PBE0": -0.72, "HISS": -0.75, "HSE06, relaxed": -0.73}, "barrier_eV": {"r²SCAN": 0.25, "HSE06": 0.28, "DD-PBE0": 0.33, "HISS": 0.38, "HSE06, relaxed": 0.28}, "barrier's_range_across_methods": {"eV": 0.13, "percent_of_their_mean": 44}, "zero-point_change_eV": -0.04, "rates": {"100 °C": {"prefactor_THz": 23.0, "log10_of_the_rate_per_second": {"r²SCAN": 10.0, "HSE06": 9.6, "DD-PBE0": 8.8, "HISS": 8.2, "HSE06, relaxed": 9.6}, "range_in_decades": 1.8}, "250 °C": {"prefactor_THz": 21.0, "log10_of_the_rate_per_second": {"r²SCAN": 10.9, "HSE06": 10.6, "DD-PBE0": 10.1, "HISS": 9.6, "HSE06, relaxed": 10.6}, "range_in_decades": 1.3}, "400 °C": {"prefactor_THz": 20.0, "log10_of_the_rate_per_second": {"r²SCAN": 11.4, "HSE06": 11.2, "DD-PBE0": 10.8, "HISS": 10.4, "HSE06, relaxed": 11.2}, "range_in_decades": 1.0}}}, {"hop": "the vacancy moves", "saddles_on_the_way": 2, "film's_change": {"furthest_move": "O by 1.68 Å", "move_over_0.5_Å": "9 O, 2 Zn and 1 Ga", "bonds_broken": "2 Ga–O and 2 Zn–O", "bonds_made": "2 Ga–O and 6 Zn–O"}, "saddle": {"its_unstable_mode_moves_most": "O", "moving_O's_metals": "Ga at 1.79 Å (4 O), Zn at 2.02 Å (4 O), Zn at 2.06 Å (4 O)", "atoms_within_3.5_Å_of_the_moving_O_xyz": "O 0.00 0.00 0.00; Ga 1.75 0.28 -0.25; Zn -1.93 -0.61 -0.07; Zn -0.65 1.02 1.67; O -0.63 2.63 0.55; Ga -1.25 2.18 -1.16; O -1.61 -2.38 -0.25; O -2.64 1.16 -0.42; O 2.26 1.64 0.96; Zn -0.40 -2.75 1.14; O -2.49 -0.02 1.84; O 2.27 1.37 -1.70; O 3.07 -1.11 -0.48; O 0.51 0.96 3.20", "imaginary_wavenumber_cm⁻¹": 107}, "end": {"metals_about_the_emptied_site": "GaZn3"}, "end_over_the_start_eV": {"r²SCAN": -0.05, "HSE06": -0.06, "DD-PBE0": -0.12, "HISS": -0.15, "HSE06, relaxed": -0.06}, "barrier_eV": {"r²SCAN": 0.54, "HSE06": 0.55, "DD-PBE0": 0.5, "HISS": 0.47, "HSE06, relaxed": 0.56}, "barrier's_range_across_methods": {"eV": 0.09, "percent_of_their_mean": 16}, "zero-point_change_eV": 0.03, "rates": {"100 °C": {"prefactor_THz": 0.38, "log10_of_the_rate_per_second": {"r²SCAN": 4.3, "HSE06": 4.1, "DD-PBE0": 4.8, "HISS": 5.2, "HSE06, relaxed": 4.0}, "range_in_decades": 1.2}, "250 °C": {"prefactor_THz": 0.48, "log10_of_the_rate_per_second": {"r²SCAN": 6.5, "HSE06": 6.3, "DD-PBE0": 6.8, "HISS": 7.1, "HSE06, relaxed": 6.3}, "range_in_decades": 0.8}, "400 °C": {"prefactor_THz": 0.52, "log10_of_the_rate_per_second": {"r²SCAN": 7.7, "HSE06": 7.6, "DD-PBE0": 8.0, "HISS": 8.2, "HSE06, relaxed": 7.5}, "range_in_decades": 0.6}}}, {"hop": "the vacancy moves", "saddles_on_the_way": 1, "film's_change": {"furthest_move": "O by 1.64 Å", "move_over_0.5_Å": "3 O, 3 Zn and 2 Ga", "bonds_broken": "2 Ga–O and 2 Zn–O", "bonds_made": "1 Ga–O and 5 Zn–O"}, "saddle": {"its_unstable_mode_moves_most": "O", "moving_O's_metals": "Ga at 1.80 Å (4 O), Zn at 1.84 Å (4 O)", "atoms_within_3.5_Å_of_the_moving_O_xyz": "O 0.00 0.00 0.00; Ga -1.02 -0.65 1.33; Zn 1.77 0.50 0.17; Ga -2.15 0.03 -1.41; O -2.57 -0.08 0.39; Zn 0.41 -1.74 -1.92; O 2.09 -0.66 -1.62; O -1.39 -1.40 -2.27; Ga -0.11 2.58 1.62; O 2.62 -1.20 1.12; O -0.68 -0.20 3.06; O -1.73 1.64 -2.20; O -1.84 -2.31 1.45; O -1.59 2.87 0.61; O 1.29 1.87 2.54", "imaginary_wavenumber_cm⁻¹": 117}, "end": {"metals_about_the_emptied_site": "Ga2Zn"}, "end_over_the_start_eV": {"r²SCAN": 0.37, "HSE06": 0.38, "DD-PBE0": 0.39, "HISS": 0.42, "HSE06, relaxed": 0.38}, "barrier_eV": {"r²SCAN": 0.91, "HSE06": 0.95, "DD-PBE0": 1.0, "HISS": 1.07, "HSE06, relaxed": 0.95}, "barrier's_range_across_methods": {"eV": 0.17, "percent_of_their_mean": 17}, "zero-point_change_eV": -0.04, "rates": {"100 °C": {"prefactor_THz": 29.0, "log10_of_the_rate_per_second": {"r²SCAN": 1.2, "HSE06": 0.6, "DD-PBE0": 0.0, "HISS": -1.0, "HSE06, relaxed": 0.7}, "range_in_decades": 2.2}, "250 °C": {"prefactor_THz": 26.0, "log10_of_the_rate_per_second": {"r²SCAN": 4.7, "HSE06": 4.2, "DD-PBE0": 3.8, "HISS": 3.1, "HSE06, relaxed": 4.3}, "range_in_decades": 1.6}, "400 °C": {"prefactor_THz": 25.0, "log10_of_the_rate_per_second": {"r²SCAN": 6.6, "HSE06": 6.3, "DD-PBE0": 5.9, "HISS": 5.4, "HSE06, relaxed": 6.3}, "range_in_decades": 1.2}}}]}, {"charge": "0", "start": {"vacant_O_site_in_the_perfect_film": {"its_metals_(and_how_many_O_each_has)": "Ga at 1.90 Å (5 O), Zn at 1.90 Å (4 O), Zn at 1.95 Å (4 O)", "Bader_charge_e": -1.3, "electron's_potential_energy_over_the_mean_at_O_eV": 0.6}, "trapped_electrons": {"of_the_highest_filled_level": "Zn with 2 O has 24% (and gains 0.68 e), Ga with 4 O has 16% (and gains 0.49 e)", "closest_of_those_metals": "Zn–Ga at 2.35 Å, against 2.71 in the perfect film"}}, "search": "12 relaxations at neighbouring places, 23 NEBs and 31 saddles", "ionising": "It can give electrons to the conduction band. In r²SCAN the lowest such way found has its top 0.71 eV over the start. That is only an upper bound, and has no rate, since the band lies well over its true edge at this k-point.", "hops": [{"hop": "the vacancy moves", "saddles_on_the_way": 4, "at_the_highest": "a rearrangement on the way", "film's_change": {"furthest_move": "O by 1.91 Å", "move_over_0.5_Å": "2 O and 3 Zn", "bonds_broken": "3 Zn–O", "bonds_made": "1 Ga–O and 2 Zn–O"}, "saddle": {"its_unstable_mode_moves_most": "O", "moving_O's_metals": "Ga at 1.79 Å (4 O), Zn at 2.00 Å (2 O), Zn at 2.02 Å (4 O)", "atoms_within_3.5_Å_of_the_moving_O_xyz": "O 0.00 0.00 0.00; Ga 1.74 0.40 -0.13; Zn -1.01 -1.08 -1.34; Zn -0.82 0.81 1.66; O -1.91 -1.88 0.13; O -0.60 2.58 0.77; Ga -1.32 2.25 -0.97; Zn -0.58 -2.45 1.29; O 2.24 1.73 1.10; O 2.21 1.53 -1.56; O 3.02 -0.99 -0.35; O 0.41 0.89 3.23; O -2.62 0.22 2.13; O -2.91 1.82 -0.19", "imaginary_wavenumber_cm⁻¹": 110}, "end": {"trapped_electrons": {"of_the_highest_filled_level": "Zn with 2 O has 26% (and gains 0.62 e), Zn with 3 O has 20% (and gains 0.42 e)", "closest_of_those_metals": "Zn–Zn at 2.34 Å, against 3.95 in the perfect film"}, "metals_about_the_emptied_site": "GaZn3"}, "end_over_the_start_eV": {"r²SCAN": 0.11, "HSE06": 0.16, "DD-PBE0": 0.14, "HISS": 0.13, "HSE06, relaxed": 0.17}, "barrier_eV": {"r²SCAN": 0.38, "HSE06": 0.42, "DD-PBE0": 0.39, "HISS": 0.37, "HSE06, relaxed": 0.43}, "barrier's_range_across_methods": {"eV": 0.05, "percent_of_their_mean": 14}, "zero-point_change_eV": 0.05, "other_saddles_that_slow_it": [{"over_r²SCAN's_highest_eV": {"r²SCAN": -0.01, "HSE06": -0.02, "DD-PBE0": 0.02, "HISS": 0.07}, "imaginary_wavenumber_cm⁻¹": 54, "zero-point_change_eV": 0.02, "prefactor_THz": {"100 °C": 0.11, "250 °C": 0.12, "400 °C": 0.12}}], "rates": {"100 °C": {"prefactor_THz": 0.048, "log10_of_the_rate_per_second": {"r²SCAN": 5.4, "HSE06": 5.0, "DD-PBE0": 5.1, "HISS": 4.9, "HSE06, relaxed": 4.8}, "range_in_decades": 0.6}, "250 °C": {"prefactor_THz": 0.06, "log10_of_the_rate_per_second": {"r²SCAN": 7.0, "HSE06": 6.6, "DD-PBE0": 6.7, "HISS": 6.6, "HSE06, relaxed": 6.5}, "range_in_decades": 0.4}, "400 °C": {"prefactor_THz": 0.067, "log10_of_the_rate_per_second": {"r²SCAN": 7.8, "HSE06": 7.6, "DD-PBE0": 7.6, "HISS": 7.6, "HSE06, relaxed": 7.5}, "range_in_decades": 0.3}}, "notes": ["Its rates count the other saddle given too, while the barrier and the prefactor beside them are those of r²SCAN's highest alone. A height over it is from single points at both saddles, as the search left them, with spin tested only at a narrow gap. Relaxed HSE06 takes HSE06's."]}]}], "note_on_the_runs": "A run of rough relaxations has up to four, with the time of all and the steps of the longest.", "run_times": ["rough r²SCAN relaxations of a search, in our DFT code, 6 runs (167 atoms): 356 to 771 s each on 4 vCPUs (AMD EPYC, Intel Xeon).", "rough r²SCAN bands, with their saddles and descents, in our DFT code, 40 runs (167 atoms): 141 to 2,638 s each on 4 vCPUs (AMD EPYC, Intel Xeon).", "r²SCAN saddle search and single point, in our DFT code, 5 runs (167 atoms): 196 to 1,196 s each on 8 vCPUs (AMD EPYC, Intel Xeon).", "single points in HSE06, DD-PBE0, HISS, with the search for lower states, in our DFT code, 8 runs (167 atoms): 39 to 59 s each on one H100.", "HSE06 saddle search and single point, in our DFT code, 4 runs (167 atoms): 29 to 32 s each on one H100.", "r²SCAN relaxation and single point, in our DFT code, 4 runs (167 atoms): 167 to 444 s each on 8 vCPUs (AMD EPYC, Intel Xeon).", "HSE06 relaxation and single point, in our DFT code, 4 runs (167 atoms): 20 to 30 s each on one H100.", "the whole cell's rough r²SCAN force constants, by finite differences, in our DFT code, 8 runs (167 atoms): 155 to 194 s each on one H100.", "single points in r²SCAN, HSE06, DD-PBE0, HISS, with the search for lower states, in our DFT code, 4 runs (167 atoms): 40 to 68 s each on one H100."]}